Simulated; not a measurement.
{"formula": "Sr3ZnRu2O9", "space_group": "P2_1/c", "property": "altermagnetism and spin splitting", "method": {"name": "r²SCAN", "program": "dft", "known_error": "Its classing of a given order agreed with a second analysis for all 137 antiferromagnets in our tests, so it is as sure as the calculated order and structure."}, "notes": ["The remaining notes are on the crystal's structure and ground state.", "r²SCAN can choose the wrong magnetic order, or give one to a crystal that really has none."], "caution": "The crystal's structure or ground state is in some doubt; see the notes after the results.", "structure": {"cell": {"a": 13.69, "b": 5.555, "c": 9.647, "beta": 90.31}, "sites": [["Sr", "4e", 0.0817, 0.0141, 0.6658], ["Sr", "4e", 0.2494, 0.5136, 0.5005], ["Sr", "4e", 0.4201, 0.0167, 0.3327], ["Zn", "2a", 0, 0, 0], ["Zn", "2b", 0.5, 0, 0], ["Ru", "4e", 0.1653, 0.4996, 0.8334], ["Ru", "4e", 0.3347, 0.5011, 0.1669], ["O", "4e", 0.0712, 0.003, 0.1878], ["O", "4e", 0.0898, 0.7227, 0.937], ["O", "4e", 0.1026, 0.238, 0.9234], ["O", "4e", 0.2339, 0.7285, 0.2385], ["O", "4e", 0.2481, 0.2298, 0.2253], ["O", "4e", 0.2675, 0.5039, 0.982], ["O", "4e", 0.3966, 0.0037, 0.8436], ["O", "4e", 0.4136, 0.7355, 0.61], ["O", "4e", 0.4275, 0.2213, 0.5958]], "relaxed_in": "r²SCAN", "starting_structure": "a guess, made by putting other elements into another crystal's structure, and relaxing or resizing it with learned potentials"}, "values": {"is_altermagnet": false, "largest_spin_moment_within_a_sphere_μB": 1.43, "best_other_order_less_best_altermagnet_meV_per_magnetic_atom": -16}, "ground_state": {"method": "r²SCAN", "program": "dft", "energy_above_hull_meV_per_atom": 0, "magnetic_order": "antiferromagnetic"}, "notes_on_the_results": {"notes": ["In the calculated order, spins are opposed in all of the Ru1–Ru2 pairs at 3.96 Å and in all of the Ru2–Ru2 pairs at 5.54 Å. An element's sites are numbered as they come in the structure. The real crystal's pattern can be another.", "It isn't an altermagnet, since an inversion takes one spin's atoms to the other's, which makes the two spins' bands the same at every k-point. Of the orders that were searched, the best altermagnet lies 16 meV per Ru higher. That compares the best order of each sort on the structure and k-points of the search's rougher runs, and so leaves out what each gains by relaxing.", "The remaining notes are on the crystal's structure and ground state.", "Without a U, the gap in r²SCAN of a compound with moments on an open d shell can be several times too narrow.", "The ground state leaves out spin–orbit coupling, which is strong on Ru, and can change or remove the moments, and with them the order and any gap."]}}